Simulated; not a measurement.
{"property": "wetting of a surface by a metal: the energies of its first pseudomorphic layers", "metal": "Rh", "substrate": "Zr(0001)", "series": ["Whole layers on Zr(0001), by the metal", "Whole layers of Rh, by the substrate"], "slab": "The slab was cut from the bulk crystal, and its lowest 2 atoms are held. Its cell has 8 atoms.", "method": "Plane-wave PAW DFT, with a dipole correction, a 15×15 k-mesh and 0.15 eV of Gaussian smearing, from which the energies are extrapolated to none. r²SCAN+rVV10 (cutoff 450 eV) chose the structures. PBEsol (420 eV), rev-vdW-DF2 (420 eV) and RPBE (420 eV) relaxed those again wherever they give a value, with no wider search. Each of these has its own lattice constant, with r²SCAN+rVV10's c/a. In the DFT code each final energy had a search for lower electronic states with collinear spins, which doesn't try every magnetic order. There is no spin–orbit, zero-point or thermal term, and no vibrations were calculated. The free atom is in each method's lowest state, which needn't be the real atom's.", "search": "Each layer has one atom in the face's smallest cell. It was relaxed from each deep hollow of the best stack so far. Each method then relaxed the best again from a shifted start with no symmetry, while the other places may be saddles. The buried layer began as the first, with its atom and the substrate's top one swapped. The face's smallest cell allows nothing with a longer period, such as a slightly denser or looser layer, a dislocation, a ripple, or an alloy or antiferromagnetic order within a layer, any of which could lie lower. The clean face is unreconstructed too, which favours wetting where the real one reconstructs.", "definitions": "A layer's energy is the best stack's with it less the best without it, for each atom, over the unstrained bulk metal. If the first is negative, a whole layer is lower than large islands on this bare surface, so the metal wets it in equilibrium. If it's positive, this pseudomorphic layer alone doesn't wet.", "known_errors": "This method missed our own mark against measurements. In r²SCAN+rVV10 the first layer's sign gave the observed growth in 29 of 35 pairs, and wrongly said 'wets' in 1 and 'does not wet' in 5, while guessing that metals alone are wetted gets 29. Most of the latter misses are cobalt's. Real growth needn't be in equilibrium, and no nitride or carbide was among those pairs. On twelve of their own faces, metals' layers, which should be zero, were within 0.04 eV of it (about 1% of their cohesive energies). The smallest cell can hold a layer that isn't stable. Growing a stack layer by layer can miss a lower one. ", "doubts": ["Some of these results are doubtful; see the notes after them."], "layers'_energies_over_the_bulk_metal_eV": {"layer 1": {"r²SCAN+rVV10": -0.68, "PBEsol": -0.58, "rev-vdW-DF2": -0.67, "RPBE": -0.84}, "layer 2": {"r²SCAN+rVV10": 1.45, "PBEsol": 1.51, "rev-vdW-DF2": 1.41, "RPBE": 1.34}, "layer 3": {"r²SCAN+rVV10": 0.49, "PBEsol": 0.49, "rev-vdW-DF2": 0.44, "RPBE": 0.4}}, "agreement_on_the_sign": {"layer 1": "all 4 methods agree", "layer 2": "all 4 methods agree", "layer 3": "all 4 methods agree"}, "first_layer's_change_of_the_surface_energy_J_per_m2": {"r²SCAN+rVV10": -1.2, "PBEsol": -1.05, "rev-vdW-DF2": -1.21, "RPBE": -1.47}, "first_layer's_binding_against_free_atoms_eV": {"r²SCAN+rVV10": 6.47, "PBEsol": 7.25, "rev-vdW-DF2": 6.78, "RPBE": 5.83}, "first_layer_buried_under_the_substrate's_top_layer_over_lying_on_it_eV": {"r²SCAN+rVV10": -0.24, "PBEsol": -0.23, "rev-vdW-DF2": -0.2, "RPBE": -0.08}, "free_atom's_unpaired_electrons": {"r²SCAN+rVV10": 3.0, "PBEsol": 3.0, "rev-vdW-DF2": 3.0, "RPBE": 3.0}, "bulk_metal_cohesive_energy_eV": {"r²SCAN+rVV10": 5.79, "PBEsol": 6.68, "rev-vdW-DF2": 6.11, "RPBE": 4.99}, "in_r²SCAN+rVV10": {"surface_cell_ang": [[3.234, 0.0], [1.617, 2.8]], "bulk_metal": "fcc, with a = 3.788 Å", "principal_strains_of_the_layers_percent": {"against its own fcc (111)": [20.7, 20.7]}, "clean_slab": {"work_function_eV": 4.08}, "with 1 layer": {"neighbours_beneath_from_the_first_layer_up": ["3 Zr at 2.54 Å"], "top_layer's_other_places_over_this_one_eV": {"3 Zr at 2.54 Å, and straight above Zr at a depth of 4.43 Å": 0.12}, "Hirshfeld_moments_from_the_first_layer_up_muB": [0.0], "top_layer's_d_band_centre_within_-10_to_8_eV_of_the_Fermi_level_eV": -1.57, "work_function_eV": 4.3, "atoms_ang": ["Zr 0.000 0.000 2.000", "Zr 3.234 1.867 4.569", "Zr 0.000 0.000 7.170", "Zr 3.234 1.867 9.735", "Zr 0.000 0.000 12.313", "Zr 3.233 1.867 14.860", "Zr -0.001 0.000 17.439", "Zr 3.232 1.867 20.117", "Rh 6.466 3.734 21.842"]}, "with 2 layers": {"neighbours_beneath_from_the_first_layer_up": ["3 Zr at 2.64 Å", "3 Rh at 2.62 Å, and straight above Zr at a depth of 3.70 Å"], "top_layer's_other_places_over_this_one_eV": {"3 Rh at 2.67 Å, and straight above Zr at a depth of 6.32 Å": 0.26}, "Hirshfeld_moments_from_the_first_layer_up_muB": [0.53, 1.44], "top_layer's_d_band_centre_within_-10_to_8_eV_of_the_Fermi_level_eV": -1.48, "work_function_eV": 4.48, "atoms_ang": ["Zr 0.000 0.000 2.000", "Zr 3.234 1.867 4.569", "Zr -0.004 0.002 7.171", "Zr 3.227 1.870 9.741", "Zr -0.009 0.004 12.304", "Zr 3.223 1.871 14.872", "Zr -0.012 0.005 17.437", "Zr 3.222 1.872 20.044", "Rh 6.455 3.739 21.907", "Rh 8.072 4.672 23.742"]}, "with 3 layers": {"neighbours_beneath_from_the_first_layer_up": ["3 Zr at 2.60 Å", "3 Rh at 2.66 Å, and straight above Zr at a depth of 3.71 Å", "3 Rh at 2.55 Å, and straight above Rh at a depth of 3.64 Å"], "top_layer's_other_places_over_this_one_eV": {"3 Rh at 2.55 Å, and straight above Zr at a depth of 8.13 Å": 0.14}, "Hirshfeld_moments_from_the_first_layer_up_muB": [0.17, 1.2, 1.49], "top_layer's_d_band_centre_within_-10_to_8_eV_of_the_Fermi_level_eV": -1.67, "work_function_eV": 4.44, "atoms_ang": ["Zr 0.000 0.000 2.000", "Zr 3.234 1.867 4.569", "Zr -0.002 0.001 7.171", "Zr 3.230 1.870 9.740", "Zr -0.005 0.004 12.307", "Zr 3.228 1.872 14.870", "Zr -0.006 0.005 17.438", "Zr 3.229 1.872 20.062", "Rh 6.462 3.739 21.877", "Rh 8.080 4.672 23.776", "Rh 11.313 6.539 25.516"]}, "with the buried layer": {"top_atoms_ang": ["Zr 3.235 1.866 14.894", "Zr 0.001 -0.001 17.454", "Rh 3.235 1.866 19.553", "Zr 4.852 2.799 21.332"]}}, "notes_on_the_results": {"doubts": ["The clean slab is magnetic in r²SCAN+rVV10 and RPBE, which may be an artefact, and the energies there include whatever of that magnetism the metal quenches."]}, "run_times": ["r²SCAN+rVV10 relaxation of a bulk metal in the DFT code, 2 runs (1 to 2 atoms): 9 to 15 s each on 8 vCPUs (AMD EPYC).", "r²SCAN+rVV10 relaxation of a clean slab (8 atoms): 281 s on 16 vCPUs (AMD EPYC).", "r²SCAN+rVV10 relaxation of whole layers, with the search for lower states, in the DFT code, 8 runs (9 to 11 atoms): 407 to 1,143 s each on 8 vCPUs (AMD EPYC, Intel Xeon).", "r²SCAN+rVV10 relaxation of whole layers from a shifted start, with no symmetry, in the DFT code, 4 runs (9 to 11 atoms): 157 to 359 s each on 8 vCPUs (AMD EPYC).", "PBEsol relaxation of a bulk metal in the DFT code, 2 runs (1 to 2 atoms): 8 to 10 s each on 8 vCPUs (AMD EPYC).", "PBEsol relaxation of a clean slab (8 atoms): 15 s on 16 vCPUs (AMD EPYC).", "PBEsol relaxation of whole layers, with the search for lower states, in the DFT code, 4 runs (9 to 11 atoms): 126 to 150 s each on 8 vCPUs (AMD EPYC).", "PBEsol relaxation of whole layers from a shifted start, with no symmetry, in the DFT code, 4 runs (9 to 11 atoms): 50 to 189 s each on 8 vCPUs (AMD EPYC).", "rev-vdW-DF2 relaxation of a bulk metal in the DFT code, 2 runs (1 to 2 atoms): 8 to 14 s each on 8 vCPUs (AMD EPYC).", "rev-vdW-DF2 relaxation of a clean slab (8 atoms): 19 s on 16 vCPUs (AMD EPYC).", "rev-vdW-DF2 relaxation of whole layers, with the search for lower states, in the DFT code, 4 runs (9 to 11 atoms): 116 to 189 s each on 8 vCPUs (AMD EPYC).", "rev-vdW-DF2 relaxation of whole layers from a shifted start, with no symmetry, in the DFT code, 4 runs (9 to 11 atoms): 39 to 232 s each on 8 vCPUs (AMD EPYC).", "RPBE relaxation of a bulk metal in the DFT code, 2 runs (1 to 2 atoms): 8 to 9 s each on 8 vCPUs (AMD EPYC).", "RPBE relaxation of a clean slab (8 atoms): 21 s on 16 vCPUs (AMD EPYC).", "RPBE relaxation of whole layers, with the search for lower states, in the DFT code, 4 runs (9 to 11 atoms): 158 to 251 s each on 8 vCPUs (AMD EPYC).", "RPBE relaxation of whole layers from a shifted start, with no symmetry, in the DFT code, 4 runs (9 to 11 atoms): 101 to 191 s each on 8 vCPUs (AMD EPYC).", "r²SCAN+rVV10 single point of a clean slab, with the search for lower states, in the DFT code (8 atoms): 159 s on 16 vCPUs (AMD EPYC).", "r²SCAN+rVV10 states of a free atom in the DFT code (1 atoms): 35 s on 8 vCPUs (AMD EPYC).", "PBEsol single point of a clean slab, with the search for lower states, in the DFT code (8 atoms): 40 s on 16 vCPUs (AMD EPYC).", "PBEsol states of a free atom in the DFT code (1 atoms): 15 s on 8 vCPUs (AMD EPYC).", "rev-vdW-DF2 single point of a clean slab, with the search for lower states, in the DFT code (8 atoms): 49 s on 16 vCPUs (AMD EPYC).", "rev-vdW-DF2 states of a free atom in the DFT code (1 atoms): 26 s on 8 vCPUs (AMD EPYC).", "RPBE single point of a clean slab, with the search for lower states, in the DFT code (8 atoms): 95 s on 16 vCPUs (AMD EPYC).", "RPBE states of a free atom in the DFT code (1 atoms): 13 s on 8 vCPUs (AMD EPYC)."]}